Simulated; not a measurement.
{"property": "nucleation of a metal on a surface: a small cluster, flat against heaped", "metal": "Pt", "atoms": 6, "substrate": "Ta(110)", "series": ["Pt clusters on Ta(110), by the number of atoms", "Clusters of 6 atoms on Ta(110), by the metal", "Clusters of 6 Pt atoms, by the substrate"], "slab": "The slab was cut from the bulk crystal, and its lowest 48 atoms are held. Its cell has 96 atoms.", "method": "Plane-wave PAW DFT, with a dipole correction, a 3×3 k-mesh and 0.15 eV of Gaussian smearing, from which the energies are extrapolated to none. r²SCAN+rVV10 (cutoff 570 eV) chose the structures. RPBE (420 eV) and PBEsol (420 eV) relaxed those again wherever they give a value, with no wider search. Each of these has its own lattice constant. In the DFT code each final energy had a search for lower electronic states with collinear spins, which doesn't try every magnetic order. There is no spin–orbit, zero-point or thermal term, and no vibrations were calculated. The free atom is in each method's lowest state, which needn't be the real atom's.", "search": "The learned potentials PET-MAD-S v1.6.0 and PET-OMat-S v1.0.0 (with D3) relaxed 252 random, grown and altered starts, and any that split or came within 4.3 Å of its periodic image was dropped. r²SCAN+rVV10 at 450 eV on a 2×2 k-mesh shifted off Γ began to relax 12 of their low structures, and went on with 5, of which 1 had the full settings. A potential also chose some of the relaxations' steps, but every structure here ends on DFT's own forces (at most 0.06 eV/Å, or 0.08 in the other relaxed methods).", "definitions": "A cluster is heaped if an atom sits on top of others, or stands over 1.2 Å above one and clearly further from the slab, so an upright one counts. Any other is called flat, and can be tilted, puckered or even three-dimensional. Either may be a saddle. One under which a bond of the slab has parted counts apart, as reacted. Reactions, alloying and defects weren't searched for. But for their difference, the energies are of the lower of flat and heaped, and a positive binding is a gain.", "known_errors": "This method missed our own marks against measurements. In r²SCAN+rVV10, dimers' binding on metals had a median error of 47% (0.09 eV; always guessing the measured median gives 34%), too strong in 6 of 14, with the right sign in 10 of 11 changes over 0.1 eV. Lone atoms' binding, nearly all on metals, had a median error of 26% (0.53 eV; always guessing the measured median gives 15%), too strong in 21 of 26, with the right sign in 48 of 62 changes over 0.1 eV. Whether the flat cluster of six is the lower gave the observed wetting in 50 of 59 pairs, and wrongly said 'wets' in 9 and 'does not wet' in 0, while guessing that metals alone are wetted gets 50. No nitride, silica or passivated face was among these. A search of twice the effort from another seed, on 25 random pairs of this sort, ended over 0.1 eV lower for 8 of 129 structures and as much higher for 1 (by at most 1.2 eV, or 11% of that one's binding against free atoms). It found 6 forms that the first hadn't, and missed 3. With a denser mesh (and a metal one layer thicker) or a wider sheet, the binding per atom of 12 clusters of four against free atoms moved by at most 0.09 eV (2%). Heaped less flat moved by at most 0.11 eV (10% of its mean size), but for one case whose new search missed the lowest heap, by 2.0 eV.", "doubts": ["Some of these results are doubtful; see the notes after them."], "energies_eV": {"binding per atom, against lone adatoms": {"r²SCAN+rVV10": -0.01, "RPBE": -0.08, "PBEsol": 0.04}, "binding of the last atom, against a lone adatom": {"r²SCAN+rVV10": 0.03, "RPBE": -0.06, "PBEsol": 0.09}, "energy per atom over the bulk metal": {"r²SCAN+rVV10": -1.45, "RPBE": -1.61, "PBEsol": -1.28}, "binding per atom, against free atoms": {"r²SCAN+rVV10": 7.56, "RPBE": 6.44, "PBEsol": 7.7}, "binding against two clusters, of 4 and 2 atoms": {"r²SCAN+rVV10": 0.18, "RPBE": 0.05, "PBEsol": 0.24}, "binding against two clusters, of 3 and 3 atoms": {"r²SCAN+rVV10": 0.24, "RPBE": 0.11, "PBEsol": 0.3}}, "agreement_on_the_sign": {"binding per atom, against lone adatoms": "too close to tell, as a value is within 0.04 eV of zero"}, "forms_not_found": {"heaped": "Of the heaped structures that r²SCAN+rVV10 followed, 1 became flat."}, "structures_in_r²SCAN+rVV10": {"surface_cell_ang": [[11.41, -8.07], [7.61, 10.76]], "flat": {"shape": "a line", "raised_atoms": 0, "distances_between_neighbours_ang": [2.78, 2.79, 2.8, 2.86, 2.87], "each_atom's_nearest_in_the_slab_ang": ["Ta 2.54, Ta 2.55, Ta 2.86", "Ta 2.56, Ta 2.59, Ta 2.88", "Ta 2.57, Ta 2.58, Ta 2.92", "Ta 2.56, Ta 2.59, Ta 2.88", "Ta 2.54, Ta 2.55, Ta 2.86", "Ta 2.57, Ta 2.58, Ta 2.92"], "heights_over_the_clean_slab's_highest_atom_but_H_ang": [1.89, 1.94, 1.94, 1.94, 1.89, 1.94], "largest_move_of_a_slab_atom_but_H_ang": 0.16, "bader_charge_e": -5.4, "atoms'_Hirshfeld_moments_muB": [0.0, 0.0, 0.0, 0.0, 0.0, 0.0], "moment_of_the_cell_muB": 0.0, "work_function_eV": 4.62, "binding_within_the_cluster_lifted_off_and_frozen_eV": 9.89, "binding_of_that_frozen_cluster_to_the_slab_eV": 35.49, "distance_to_its_periodic_image_ang": 5.6, "atoms_from_its_middle_ang": ["Pt 7.05 0.06 -0.03", "Pt 4.19 0.03 0.02", "Pt 1.39 0.01 0.02", "Pt -4.19 -0.03 0.02", "Pt -7.05 -0.05 -0.04", "Pt -1.39 -0.01 0.02"], "nearest_slab_atoms_ang": ["Ta 6.08 -1.41 -1.87", "Ta -6.08 1.40 -1.87", "Ta -8.13 -1.43 -1.89", "Ta 8.13 1.43 -1.89", "Ta -3.21 1.42 -1.85", "Ta 3.21 -1.42 -1.85", "Ta -0.36 1.43 -1.85", "Ta 0.36 -1.42 -1.85", "Ta 2.49 1.43 -1.84", "Ta -2.49 -1.43 -1.84", "Ta 5.32 1.41 -1.86", "Ta -5.32 -1.41 -1.86", "Ta -8.95 1.30 -1.83", "Ta 8.96 -1.30 -1.83"]}}, "lone_adatom": {"binding_against_the_free_atom_eV": {"r²SCAN+rVV10": 7.58, "RPBE": 6.52, "PBEsol": 7.66}, "in_r²SCAN+rVV10": {"each_atom's_nearest_in_the_slab_ang": ["Ta 2.53, Ta 2.53, Ta 2.88, Ta 2.89"], "heights_over_the_clean_slab's_highest_atom_but_H_ang": [1.84], "largest_move_of_a_slab_atom_but_H_ang": 0.1, "bader_charge_e": -1.06, "atoms'_Hirshfeld_moments_muB": [0.0], "moment_of_the_cell_muB": 0.0, "work_function_eV": 4.88}}, "free_atom's_unpaired_electrons": {"r²SCAN+rVV10": 2.0, "RPBE": 2.0, "PBEsol": 2.0}, "bulk_metal_cohesive_energy_eV": {"r²SCAN+rVV10": 6.11, "RPBE": 4.83, "PBEsol": 6.41}, "clean_slab_in_r²SCAN+rVV10": {"work_function_eV": 4.99}, "other_runs": "Those of the lone adatom, the clean slab and the other references are in this pair's record of two atoms, and each smaller cluster's in its own.", "notes_on_the_results": {"doubts": ["The program questioned the state or energy of the free atom in PBEsol (fractionally_occupied_shell)."]}, "run_times": ["search for a cluster's structures on the learned potential PET-MAD-S v1.6.0 (102 atoms): 400 s on 8 vCPUs (Intel Xeon).", "search for a cluster's structures on the learned potential PET-OMat-S v1.0.0 (102 atoms): 403 s on 8 vCPUs (AMD EPYC).", "r²SCAN+rVV10 points of a first look at a cluster (first steps chosen on PET-MAD-S v1.6.0, corrected to them), in the DFT code, 6 runs (102 atoms): 347 to 735 s each on 8 vCPUs (AMD EPYC, Intel Xeon).", "r²SCAN+rVV10 points of a first look at a cluster (first steps chosen on PET-OMat-S v1.0.0, corrected to them), in the DFT code, 3 runs (102 atoms): 397 to 674 s each on 8 vCPUs (AMD EPYC, Intel Xeon).", "relaxation of a cluster on the slab, with no result as it ran out of memory, 7 runs: 333 to 1,339 s each on 8 vCPUs (AMD EPYC, Intel Xeon).", "r²SCAN+rVV10 points of a first look at a cluster (first steps chosen on PET-OMat-S v1.0.0, corrected to them), in the DFT code, 3 runs (102 atoms): 235 to 295 s each on 16 vCPUs (AMD EPYC, Intel Xeon).", "r²SCAN+rVV10 points that relax a cluster (first steps chosen on PET-MAD-S v1.6.0, corrected to them), in the DFT code, 2 runs (102 atoms): 387 to 1,063 s each on 16 vCPUs (AMD EPYC, Intel Xeon).", "r²SCAN+rVV10 points that relax a cluster (first steps chosen on PET-OMat-S v1.0.0, corrected to them), in the DFT code, 2 runs (102 atoms): 481 to 772 s each on 16 vCPUs (Intel Xeon).", "r²SCAN+rVV10 points that relax a cluster (first steps chosen on PET-OMat-S v1.0.0, corrected to them), in the DFT code (102 atoms): 1,412 s on 8 vCPUs (Intel Xeon).", "r²SCAN+rVV10 points that relax a cluster, with the search for lower states (first steps chosen on PET-MAD-S v1.6.0, corrected to them), in the DFT code (102 atoms): 1,863 s on 32 vCPUs (AMD EPYC).", "RPBE points that relax a cluster, with the search for lower states (first steps chosen on PET-MAD-S v1.6.0, corrected to them), in the DFT code (102 atoms): 397 s on 32 vCPUs (AMD EPYC).", "PBEsol points that relax a cluster, with the search for lower states (first steps chosen on PET-MAD-S v1.6.0, corrected to them), in the DFT code (102 atoms): 541 s on 32 vCPUs (Intel Xeon).", "r²SCAN+rVV10 single points of a cluster lifted off its slab, with the search for lower states, in the DFT code (6 atoms): 5,782 s on 8 vCPUs (Intel Xeon)."]}